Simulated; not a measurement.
{"formula": "Ba3Cu2Ga9", "space_group": "Immm", "property": "orbital make-up of the electronic states", "method": {"name": "r²SCAN, with Löwdin's projections of the states", "program": "our DFT code", "known_error": "In our tests on 61 crystals, our DFT code and VASP agreed within 0.05 eV on a centre and 1 point on a share nine times in ten, but another choice of orbitals often changes a share by 10 to 60% of itself, and typically moves a centre by 0.1 eV, or by 0.3 for an early metal's d and 0.7 for a metal's p."}, "notes": ["Our DFT code projects the states on free atoms' orbitals, made orthogonal by Löwdin's method, and our own script averages over energy, so counts and shares are approximate.", "A shell's centre is the mean energy of the middle 80% of its filled states, over all its element's atoms, and its marks are the means around their 10% and 90% points. Its count includes its share of the bonds, so a formally empty shell has one too.", "Energies are from the Fermi level, and states are counted down to −12 eV, or −17 for Ba 5p, Ga 4s and Ga 4p. A shell may have gaps between its marks, so its centre is a mean and needn't be a level. Weight in a distant band can pull a mark far out, and the centre too.", "Densities of states are of both spins, and are converged to about 5%, except beside narrow peaks and in dips. Those at the Fermi level are averaged over about 0.1 eV, so beside a steep edge they take in its tail.", "The rest of the states lies in shells that aren't named, such as most elements' outer s, or in no orbital, as between the atoms. Most metals' empty p shells aren't projected on, so their neighbours' counts and shares take in part of that weight.", "The empty d shell of Ba is projected on for the shares, and not for the counts.", "The d shell of Ba is wide enough to take in part of the neighbours' states, so its weight at the Fermi level can be too high.", "These states are calculated without spin–orbit coupling, which would split Ba 5p."], "caution": "The crystal's structure or ground state is in some doubt; see the notes after the results.", "values": {"filled_shells": {"Ba 5p": {"electrons_per_atom": 5.9, "centre_eV": -13.86, "lower_mark_eV": -14.8, "upper_mark_eV": -12.6}, "Cu 3d": {"electrons_per_atom": 9.7, "centre_eV": -3.49, "lower_mark_eV": -4.3, "upper_mark_eV": -2.7}, "Ga 4s": {"electrons_per_atom": 1.2, "centre_eV": -6.27, "lower_mark_eV": -9.5, "upper_mark_eV": -2.1}, "Ga 4p": {"electrons_per_atom": 2.4, "centre_eV": -3.17, "lower_mark_eV": -8.7, "upper_mark_eV": -0.7}}, "states_at_the_fermi_level_per_eV_per_atom": 0.34, "mean_states_per_eV_per_atom_in_ranges_from_the_fermi_level": {"−1.5 to 0 eV": 0.38, "−0.3 to 0 eV": 0.3, "0 to 0.3 eV": 0.42, "0 to 1.5 eV": 0.42}, "shares_at_the_fermi_level_percent": {"Ga 4p": 51, "Ba 5d": 27, "Ga 4s": 11, "Cu 3d": 4, "the rest": 6}, "states_at_the_fermi_level_per_eV_per_atom_of_its_element": {"Ba 5d": 0.43, "Cu 3d": 0.1, "Ga 4s": 0.059, "Ga 4p": 0.27}}, "structure": {"cell": {"a": 4.295, "b": 11.695, "c": 12.428}, "sites": [["Ba", "2a", 0, 0, 0], ["Ba", "4i", 0, 0, 0.292], ["Cu", "4h", 0, 0.2045, 0.5], ["Ga", "2d", 0.5, 0, 0.5], ["Ga", "8l", 0, 0.299, 0.113], ["Ga", "8l", 0, 0.3179, 0.3287]], "relaxed_in": "r²SCAN", "starting_structure": "a guess, made by putting other elements into a known structure and scaling its cell"}, "ground_state": {"method": "r²SCAN", "program": "our DFT code", "energy_above_hull_meV_per_atom": 106, "magnetic_order": "none"}, "notes_on_the_results": {"notes": ["Within 1.5 eV of the Fermi level the density of states, per eV and atom and averaged over about 0.1 eV, is highest (0.59) at the lower end of that range. Within 1.5 eV of the Fermi level it is lowest (0.29) at −0.15 eV.", "The remaining notes are on the crystal's structure and ground state.", "The crystal's relaxation moved far from the starting structure."]}, "run_times": {"this_property": ["Our DFT code, r²SCAN single point with density of states, 2 runs (14 atoms, 9×9×9 k-mesh, 16×16×16 k-mesh for the density of states): 2.3 to 2.7 min each on 16 vCPUs (AMD EPYC).", "Of these, the runs added for the analysis of the shells (methods run: r²SCAN) used 37 vCPU-minutes.", "Of these, the runs added for the analysis of the Fermi level (methods run: r²SCAN) used 43 vCPU-minutes.", "A calculation may also rest on runs that weren't added for it."]}}